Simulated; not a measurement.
{"material": "Fm-3m LaMg₃(100) on P-1 Nb₂Se₉(001)", "family": "metals on semiconductors and insulators", "design": {"substrate": "Nb2Se9", "film": "LaMg3", "fit": 1}, "method": "Our DFT code. r²SCAN+rVV10 with PAW at 480 eV and a dipole correction, on two stoichiometric slabs that meet at one interface, in vacuum. A metal's slab is about 12 Å thick, and another's about 18 to 22 Å, or less in the densest crystals. The learned potential PET-MAD, with D3, thins the strained film, relaxes each slab's far face, and searches the placings of a few stored endings. It moves a magnetic metal, and some other magnets, only as a whole, and those thin as a usual metal does. For up to three pairs of endings, DFT then relaxes up to 6 Å on each side of the interface, with the rest of the film rigid, and the same atoms of each slab alone. The values are those of the pair with the highest work of separation less the cost of its two cuts, which is the potential's less what the bare slabs gain in DFT. Band edges are the unstrained bulk crystals' in HSE06, plus spin–orbit shifts from r²SCAN in VASP where an element is as heavy as Cu (in a magnet, only with Se, Br, Te or I). They are lined up by the atoms' potentials in each slab's middle, and followed to the interface along any field there. Where a metal's carriers enter r²SCAN's own bands, they are read just behind the relaxed atoms. The crystals were relaxed once beforehand in VASP's r²SCAN+rVV10, and PET-MAD ranked their faces.", "check_against_measurements": {"summary": "The barriers were compared with published measurements on 249 pairs, whatever face was measured and with a pair's two barriers related by its measured gap, and were 0.45 eV off for electrons and 0.53 for holes (root mean square), with the largest misses on wide gaps. Their differences between two substrates under one metal beat predicting none, though for electrons only narrowly without the gaps of over 5 eV, but those between two metals on one substrate didn't: they were 0.44 eV off against 0.38, though 70% of those measured at 0.2 eV or more had the right sign. The works were compared with those of 62 pairs, mostly from liquid drops on ceramics or glass and then raised by 28% (the median by which the solid metals' calculated surface energies exceed their liquids' measured surface tensions), and were 0.76 J/m² too high on average, most of all on nitrides, SiC and diamond, and their differences were worse than predicting none (1.04 against 0.54 J/m²). The dipole is unchecked. Where two metals' barriers were calculated to differ by 0.65 eV or more, the measured difference was typically a third of that, so a ranking of metals is the calculation's, and may not hold in real contacts. The 25 electron barriers that were calculated at 0.6 eV or less, with 1.5 eV or more for holes, were 0.5 eV too low on average. About a fifth of the library was added after this comparison: most of its magnets, ordered alloys and semimetals, every crystal of over 24 atoms, and those with Pr, Nd or a noble gas. Eleven electron barriers with those metals, seven of them Cr's, were then 0.77 eV off, or 0.43 without Cr on BN, which was 2.2 eV too low. Three more were stopped unfinished.", "properties": {"electron barrier": {"bar": "missed, with an error in a change of substrate of 0.63 eV, against a bar of 0.40 and 1.31 for predicting no change", "least_change_taken_as_resolved": "0.65 eV"}, "hole barrier": {"bar": "missed, with an error in a change of substrate of 0.80 eV, against a bar of 0.40 and 1.71 for predicting no change", "least_change_taken_as_resolved": "0.8 eV"}}, "failed": {"a barrier's change between two metals on one substrate": "an error of 0.44 eV, against a bar of 0.40 and 0.38 for predicting no change", "work of separation": "an error in a change of 1.04 J/m², against a bar of 0.45 and 0.54 for predicting no change"}}, "known_limit": "Against measurements of liquid metals on crystals with a gap, this method's works of separation did worse than predicting no change. They are those of ideal, clean faces, and can be many times the measured ones, above all on diamond, SiC and nitrides.", "no_result": "In the learned potential PET-MAD the two crystals' atoms mix at once, so the search found no abrupt interface.", "run_times": ["r²SCAN+rVV10 potentials and edges of a bulk crystal in our DFT code (22 atoms): 24 s on 16 vCPUs (AMD EPYC).", "HSE06 band edges of a bulk crystal in our DFT code (22 atoms): 25 s on 60 vCPUs (AMD EPYC)."]}